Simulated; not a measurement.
{"formula": "Sc2HfRh9", "space_group": "P4/mmm", "property": "orbital make-up of the electronic states", "method": {"name": "r²SCAN, with Löwdin's projections of the states", "program": "our DFT code", "known_error": "In our tests on 61 crystals, our DFT code and VASP agreed within 0.05 eV on a centre and 1 point on a share nine times in ten, but another choice of orbitals often changes a share by 10 to 60% of itself, and typically moves a centre by 0.1 eV, or by 0.3 for an early metal's d and 0.7 for a metal's p."}, "notes": ["Our DFT code projects the states on free atoms' orbitals, made orthogonal by Löwdin's method, and our own script averages over energy, so counts and shares are approximate.", "A shell's centre is the mean energy of the middle 80% of its filled states, over all its element's atoms, and its marks are the means around their 10% and 90% points. Its count includes its share of the bonds, so a formally empty shell has one too.", "Energies are from the Fermi level, and states are counted down to −12 eV, or −17 for Sc 3d and Hf 5d. A shell may have gaps between its marks, so its centre is a mean and needn't be a level. Weight in a distant band can pull a mark far out, and the centre too.", "Densities of states are of both spins, and are converged to about 5%, except beside narrow peaks and in dips. Those at the Fermi level are averaged over about 0.1 eV, so beside a steep edge they take in its tail.", "The rest of the states lies in shells that aren't named, such as most elements' outer s, or in no orbital, as between the atoms. Most metals' empty p shells aren't projected on, so their neighbours' counts and shares take in part of that weight.", "The d shell of Sc is wide enough to take in part of the neighbours' states, so its weight in the filled states and at the Fermi level can be too high.", "These states are calculated without spin–orbit coupling, which would split Hf 5d."], "values": {"filled_shells": {"Sc 3d": {"electrons_per_atom": 1.8, "centre_eV": -2.53, "lower_mark_eV": -4.5, "upper_mark_eV": -0.6}, "Hf 5d": {"electrons_per_atom": 2.8, "centre_eV": -3.06, "lower_mark_eV": -4.9, "upper_mark_eV": -0.8}, "Rh 4d": {"electrons_per_atom": 8.3, "centre_eV": -2.57, "lower_mark_eV": -4.5, "upper_mark_eV": -0.7}}, "states_at_the_fermi_level_per_eV_per_atom": 0.92, "mean_states_per_eV_per_atom_in_ranges_from_the_fermi_level": {"−1.5 to 0 eV": 1.31, "−0.3 to 0 eV": 0.89, "0 to 0.3 eV": 0.8, "0 to 1.5 eV": 0.59}, "shares_at_the_fermi_level_percent": {"Rh 4d": 69, "Sc 3d": 9, "Hf 5d": 4, "the rest": 18}, "states_at_the_fermi_level_per_eV_per_atom_of_its_element": {"Sc 3d": 0.5, "Hf 5d": 0.5, "Rh 4d": 0.84}}, "structure": {"cell": {"a": 3.906, "c": 11.693}, "sites": [["Sc", "2g", 0, 0, 0.3335], ["Hf", "1a", 0, 0, 0], ["Rh", "1c", 0.5, 0.5, 0], ["Rh", "2e", 0, 0.5, 0.5], ["Rh", "2h", 0.5, 0.5, 0.3339], ["Rh", "4i", 0, 0.5, 0.1667]], "relaxed_in": "r²SCAN", "starting_structure": "a guess, made by putting other elements into another crystal's structure, and relaxing or resizing it with learned potentials"}, "ground_state": {"method": "r²SCAN", "program": "our DFT code", "energy_above_hull_meV_per_atom": 0, "magnetic_order": "none"}, "notes_on_the_results": {"notes": ["Within 1.5 eV of the Fermi level the density of states, per eV and atom and averaged over about 0.1 eV, is highest (2.08) at −1.00 eV. Within 1.5 eV of the Fermi level it is lowest (0.049) at the upper end of that range."]}, "run_times": {"this_property": ["Our DFT code, r²SCAN single point with density of states (12 atoms, 243 k-points, 1,734-point k-mesh for the density of states): 30 s on 16 vCPUs (AMD EPYC)."]}}